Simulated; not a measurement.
{"series": "N₂ molecules in amorphous InGaZnO₄", "what_changes": "the rate at which its melt was cooled, of whose effect the cells' later ageing undoes a part", "about": "These values are gathered from the members' own records, and the series may have further members that aren't given here. A pair of members is compared in the methods that have both. The methods disagree on it if two put it in opposite orders, each by more than any stated margin, and it's otherwise too close to tell if one is within that margin. Signs are counted likewise. A percentage is null where the mean size is within the margin. Agreement between methods doesn't show that they're right.", "quantities": [{"quantity": "the mean over sites of the barrier of the lowest hop found at charge 0 (N₂ moves to another place), in eV", "methods_and_checks": ["Plane-wave PAW DFT in our DFT code, in periodic amorphous cells of about 72 metal atoms that a learned potential quenched and r²SCAN relaxed. r²SCAN found the structures, and the hybrids are single points there. DD-PBE0 has 1/ε∞ of exact exchange, and HISS is a double range-separated hybrid. Each site is an O that was chosen beside its cell's widest void. \"HSE06, relaxed\" is no single point, but has each structure converged again in HSE06. At each charge DFT relaxed starting structures about the site. Where a first round of those gave a form of the wanted sort, with an even number of electrons, a learned potential proposed more. The lowest form of that sort was taken, which needn't be the lowest in the cell. Where hops were searched, it then settled, step by step, into any lower minimum that it reaches with its charge kept, either over less than 0.2 eV or, if that minimum is no hop away, by a way no higher than its lowest hop. The film wasn't annealed about it. Only whole, neutral N₂ was searched. The first starts lay within about 3.5 Å of the chosen O, and were followed wherever they relaxed to. No dispersion correction was added, which would lower a molecule's energy in the film. Its turning and rattling are treated as harmonic vibrations, which is crude in a wide void. A hop moves the defect by over 1.5 Å, or changes which anions are bonded to each other. It keeps its charge all the way, and in r²SCAN has a barrier back of at least 0.15 eV. Ways on which the charge leaves for a band weren't aimed at, and don't count. A hop may only cross the void that it's in, and leaving that can take several times as much, so the lowest doesn't show how mobile it is. It starts beside its cell's widest void, so the barriers to leaving that are probably higher than those between narrower places. A hop's barrier is r²SCAN's highest saddle over the start, with no zero-point energy or correction for images. Where it has several, those within 0.1 eV of that one were tested too, and some lower ones, as where its prefactor is large. Its rate adds the waiting time over any of them that lengthens the wait by a quarter or more in some method. An untested one may still be the slowest. A rate is along that one way, and counts no time in any minimum but the start. A hop's end may fall further. A single hop may be undone, so these aren't the activation energies of diffusion. A hop is a site's lowest of its sort in r²SCAN, even where the defect would sooner ionise. A site has no value where none of that sort was converged, and may have none where its search suggests a lower one, so those that have one needn't be typical. Nor has it one in a method in which the hop is shallow, with a filled level at its start or a counted saddle over the conduction edge or within 0.3 eV of it. Of a site's hops that end with the same sort of bonds among anions, only the lowest counts, and none does where a lower way was left unjoined. Two sites that lead to one form and hop count once. The methods share their sites, so they can agree on a difference that is only the sites' scatter. At 14 sites of seven such defects in two compositions, r²SCAN's search was repeated with about twice the starts and paths. Two, of F and Cl in an O's place, found lower starts and hadn't ended. Of the others' 14 lowest barriers, eight stayed within 0.05 eV, and six fell, by 3 to 23%, so a lower hop is often missed. Converged again in cells four times as large, in r²SCAN at the lower cutoff, 13 barriers moved by 0.06 eV (root mean square; 4% of their mean), and one of them by about 20%. Another, which moves 26 atoms, didn't converge there. At the same structures, 94 r²SCAN barriers, none of them O₂'s, differed in VASP by 0.05 eV (root mean square; 4% of their mean), and the oxide ion's by 9%. Against the RPA at the same structures, 131 barriers of F, Cl, N₂ and the oxide ion differed by 8% in r²SCAN, 4% in HSE06, 5% in DD-PBE0 and 14% in HISS (root mean squares, over their mean of 1.3 eV). These defects' prefactors weren't tested, and nor was the harmonic approximation. We know of no measured barrier or rate that is surely this defect's, so these values are unchecked."], "members": [{"member": "cooled at 3 K/ps", "note": "Over 8 of 8 sites, with a standard error of about 0.25.", "r²SCAN": 1.69, "HSE06": 1.72, "DD-PBE0": 1.72, "HISS": 1.76, "HSE06, relaxed": 1.71}, {"member": "cooled at 10 K/ps", "note": "Over 8 of 8 sites, with a standard error of about 0.32.", "r²SCAN": 1.63, "HSE06": 1.68, "DD-PBE0": 1.68, "HISS": 1.76, "HSE06, relaxed": 1.67}, {"member": "cooled at 270 K/ps", "note": "Over 8 of 8 sites, with a standard error of about 0.33.", "r²SCAN": 1.82, "HSE06": 1.88, "DD-PBE0": 1.88, "HISS": 1.95, "HSE06, relaxed": 1.87}], "agreement": {"margin": 0.46, "all methods": {"on_each_member's_sign": {"agree": 3, "disagree": 0}, "on_each_pair's_order": {"agree": 0, "disagree": 0, "too_close_to_tell": 3}}, "HSE06 against r²SCAN": {"on_each_member's_sign": {"agree": 3, "disagree": 0}, "on_each_pair's_order": {"agree": 0, "disagree": 0, "too_close_to_tell": 3}, "mean_difference": 0.0467, "mean_absolute_difference_as_percent_of_the_mean_size": 2.7, "mean_absolute_difference_in_changes_between_members_as_percent_of_their_mean_size": null}, "DD-PBE0 against r²SCAN": {"on_each_member's_sign": {"agree": 3, "disagree": 0}, "on_each_pair's_order": {"agree": 0, "disagree": 0, "too_close_to_tell": 3}, "mean_difference": 0.0467, "mean_absolute_difference_as_percent_of_the_mean_size": 2.7, "mean_absolute_difference_in_changes_between_members_as_percent_of_their_mean_size": null}, "HISS against r²SCAN": {"on_each_member's_sign": {"agree": 3, "disagree": 0}, "on_each_pair's_order": {"agree": 0, "disagree": 0, "too_close_to_tell": 3}, "mean_difference": 0.11, "mean_absolute_difference_as_percent_of_the_mean_size": 6.4, "mean_absolute_difference_in_changes_between_members_as_percent_of_their_mean_size": null}, "HSE06, relaxed against r²SCAN": {"on_each_member's_sign": {"agree": 3, "disagree": 0}, "on_each_pair's_order": {"agree": 0, "disagree": 0, "too_close_to_tell": 3}, "mean_difference": 0.0367, "mean_absolute_difference_as_percent_of_the_mean_size": 2.1, "mean_absolute_difference_in_changes_between_members_as_percent_of_their_mean_size": null}}}, {"quantity": "the mean over sites of log10 of the rate per second of the lowest hop found at charge 0 (N₂ moves to another place), at 400 °C", "methods_and_checks": ["Plane-wave PAW DFT in our DFT code, in periodic amorphous cells of about 72 metal atoms that a learned potential quenched and r²SCAN relaxed. r²SCAN found the structures, and the hybrids are single points there. DD-PBE0 has 1/ε∞ of exact exchange, and HISS is a double range-separated hybrid. Each site is an O that was chosen beside its cell's widest void. \"HSE06, relaxed\" is no single point, but has each structure converged again in HSE06. At each charge DFT relaxed starting structures about the site. Where a first round of those gave a form of the wanted sort, with an even number of electrons, a learned potential proposed more. The lowest form of that sort was taken, which needn't be the lowest in the cell. Where hops were searched, it then settled, step by step, into any lower minimum that it reaches with its charge kept, either over less than 0.2 eV or, if that minimum is no hop away, by a way no higher than its lowest hop. The film wasn't annealed about it. Only whole, neutral N₂ was searched. The first starts lay within about 3.5 Å of the chosen O, and were followed wherever they relaxed to. No dispersion correction was added, which would lower a molecule's energy in the film. Its turning and rattling are treated as harmonic vibrations, which is crude in a wide void. A hop moves the defect by over 1.5 Å, or changes which anions are bonded to each other. It keeps its charge all the way, and in r²SCAN has a barrier back of at least 0.15 eV. Ways on which the charge leaves for a band weren't aimed at, and don't count. A hop may only cross the void that it's in, and leaving that can take several times as much, so the lowest doesn't show how mobile it is. It starts beside its cell's widest void, so the barriers to leaving that are probably higher than those between narrower places. A hop's barrier is r²SCAN's highest saddle over the start, with no zero-point energy or correction for images. Where it has several, those within 0.1 eV of that one were tested too, and some lower ones, as where its prefactor is large. Its rate adds the waiting time over any of them that lengthens the wait by a quarter or more in some method. An untested one may still be the slowest. A rate is along that one way, and counts no time in any minimum but the start. A hop's end may fall further. A single hop may be undone, so these aren't the activation energies of diffusion. A hop is a site's lowest of its sort in r²SCAN, even where the defect would sooner ionise. A site has no value where none of that sort was converged, and may have none where its search suggests a lower one, so those that have one needn't be typical. Nor has it one in a method in which the hop is shallow, with a filled level at its start or a counted saddle over the conduction edge or within 0.3 eV of it. Of a site's hops that end with the same sort of bonds among anions, only the lowest counts, and none does where a lower way was left unjoined. Rates are from harmonic transition-state theory with quantum modes and no thermal expansion, times Skodje and Truhlar's tunnelling factor for a parabolic barrier. A prefactor is one saddle's rate divided by exp(−barrier/kT), so it includes the zero-point energy, which the barrier leaves out. Every method's rate has r²SCAN's prefactor, in which any other mode within 15 cm⁻¹ of zero counts as 15. Two sites that lead to one form and hop count once. The methods share their sites, so they can agree on a difference that is only the sites' scatter. At 14 sites of seven such defects in two compositions, r²SCAN's search was repeated with about twice the starts and paths. Two, of F and Cl in an O's place, found lower starts and hadn't ended. Of the others' 14 lowest barriers, eight stayed within 0.05 eV, and six fell, by 3 to 23%, so a lower hop is often missed. Converged again in cells four times as large, in r²SCAN at the lower cutoff, 13 barriers moved by 0.06 eV (root mean square; 4% of their mean), and one of them by about 20%. Another, which moves 26 atoms, didn't converge there. At the same structures, 94 r²SCAN barriers, none of them O₂'s, differed in VASP by 0.05 eV (root mean square; 4% of their mean), and the oxide ion's by 9%. Against the RPA at the same structures, 131 barriers of F, Cl, N₂ and the oxide ion differed by 8% in r²SCAN, 4% in HSE06, 5% in DD-PBE0 and 14% in HISS (root mean squares, over their mean of 1.3 eV). These defects' prefactors weren't tested, and nor was the harmonic approximation. We know of no measured barrier or rate that is surely this defect's, so these values are unchecked."], "members": [{"member": "cooled at 3 K/ps", "note": "Over 8 of 8 sites, with a standard error of about 1.79.", "r²SCAN": 0.3, "HSE06": 0.1, "DD-PBE0": 0.0, "HISS": -0.3, "HSE06, relaxed": 0.1}, {"member": "cooled at 10 K/ps", "note": "Over 8 of 8 sites, with a standard error of about 2.35.", "r²SCAN": 0.0, "HSE06": -0.4, "DD-PBE0": -0.4, "HISS": -1.0, "HSE06, relaxed": -0.4}, {"member": "cooled at 270 K/ps", "note": "Over 8 of 8 sites, with a standard error of about 2.57.", "r²SCAN": -1.4, "HSE06": -1.8, "DD-PBE0": -1.8, "HISS": -2.3, "HSE06, relaxed": -1.8}], "agreement": {"margin": 3.64, "all methods": {"on_each_member's_sign": {"agree": 0, "disagree": 0, "too_close_to_tell": 3}, "on_each_pair's_order": {"agree": 0, "disagree": 0, "too_close_to_tell": 3}}, "HSE06 against r²SCAN": {"on_each_member's_sign": {"agree": 0, "disagree": 0, "too_close_to_tell": 3}, "on_each_pair's_order": {"agree": 0, "disagree": 0, "too_close_to_tell": 3}, "mean_difference": -0.333, "mean_absolute_difference_as_percent_of_the_mean_size": null, "mean_absolute_difference_in_changes_between_members_as_percent_of_their_mean_size": null}, "DD-PBE0 against r²SCAN": {"on_each_member's_sign": {"agree": 0, "disagree": 0, "too_close_to_tell": 3}, "on_each_pair's_order": {"agree": 0, "disagree": 0, "too_close_to_tell": 3}, "mean_difference": -0.367, "mean_absolute_difference_as_percent_of_the_mean_size": null, "mean_absolute_difference_in_changes_between_members_as_percent_of_their_mean_size": null}, "HISS against r²SCAN": {"on_each_member's_sign": {"agree": 0, "disagree": 0, "too_close_to_tell": 3}, "on_each_pair's_order": {"agree": 0, "disagree": 0, "too_close_to_tell": 3}, "mean_difference": -0.833, "mean_absolute_difference_as_percent_of_the_mean_size": null, "mean_absolute_difference_in_changes_between_members_as_percent_of_their_mean_size": null}, "HSE06, relaxed against r²SCAN": {"on_each_member's_sign": {"agree": 0, "disagree": 0, "too_close_to_tell": 3}, "on_each_pair's_order": {"agree": 0, "disagree": 0, "too_close_to_tell": 3}, "mean_difference": -0.333, "mean_absolute_difference_as_percent_of_the_mean_size": null, "mean_absolute_difference_in_changes_between_members_as_percent_of_their_mean_size": null}}}, {"quantity": "the mean over sites of the formation energy at charge 0, in eV", "methods_and_checks": ["Plane-wave PAW DFT in our DFT code, in periodic amorphous cells of about 72 metal atoms that a learned potential quenched and r²SCAN relaxed. r²SCAN found the structures, and the hybrids are single points there. DD-PBE0 has 1/ε∞ of exact exchange, and HISS is a double range-separated hybrid. Each site is an O that was chosen beside its cell's widest void. \"HSE06, relaxed\" is no single point, but has each structure converged again in HSE06. At each charge DFT relaxed starting structures about the site. Where a first round of those gave a form of the wanted sort, with an even number of electrons, a learned potential proposed more. The lowest form of that sort was taken, which needn't be the lowest in the cell. Where hops were searched, it then settled, step by step, into any lower minimum that it reaches with its charge kept, either over less than 0.2 eV or, if that minimum is no hop away, by a way no higher than its lowest hop. The film wasn't annealed about it. Only whole, neutral N₂ was searched. The first starts lay within about 3.5 Å of the chosen O, and were followed wherever they relaxed to. No dispersion correction was added, which would lower a molecule's energy in the film. Its turning and rattling are treated as harmonic vibrations, which is crude in a wide void. A formation energy counts from the free molecule at rest. A site that has no such form, as one that traps nothing, has no value. Two sites that lead to one form count once. The methods share their sites, so they can agree on a difference that is only the sites' scatter. At 30 sites of ten such defects in three compositions, r²SCAN's search was repeated with up to twice the starts and other random shakes. Of their 55 forms, 51 kept their energy within 0.05 eV. The other four differed by 0.3 to 0.5 eV (20 to 35% of r²SCAN's mean gap), two each way, so a search can miss a lower form. In cells four times as large, relaxed again in r²SCAN at the lower cutoff and with no new search, 55 formation energies moved by 0.13 eV, and 39 levels by 0.12 (root mean squares; both about 9% of that gap). Those of charged added O, of two holes and of two trapped electrons moved by up to 0.5. At the same structures, 16 r²SCAN levels differed in VASP by 0.04 eV, and 47 formation energies by 0.08 (root mean squares; 3 and 6% of that gap). No energy or level of this defect in an amorphous film was compared with a measurement, so those and their trends with composition are unchecked."], "members": [{"member": "cooled at 3 K/ps", "note": "Over 8 of 8 sites, with a standard error of about 0.08. Hops were searched at 8 sites, which lets a form settle lower.", "r²SCAN": 0.99, "HSE06": 1.36, "DD-PBE0": 1.32, "HISS": 1.19, "HSE06, relaxed": 1.36}, {"member": "cooled at 10 K/ps", "note": "Over 8 of 8 sites, with a standard error of about 0.19. Hops were searched at 8 sites, which lets a form settle lower.", "r²SCAN": 0.83, "HSE06": 1.2, "DD-PBE0": 1.17, "HISS": 1.07, "HSE06, relaxed": 1.2}, {"member": "cooled at 270 K/ps", "note": "Over 8 of 8 sites, with a standard error of about 0.12. Hops were searched at 8 sites, which lets a form settle lower.", "r²SCAN": 0.51, "HSE06": 0.87, "DD-PBE0": 0.84, "HISS": 0.74, "HSE06, relaxed": 0.87}], "agreement": {"margin": 0.26, "all methods": {"on_each_member's_sign": {"agree": 3, "disagree": 0}, "on_each_pair's_order": {"agree": 2, "disagree": 0, "too_close_to_tell": 1}}, "HSE06 against r²SCAN": {"on_each_member's_sign": {"agree": 3, "disagree": 0}, "on_each_pair's_order": {"agree": 2, "disagree": 0, "too_close_to_tell": 1}, "mean_difference": 0.367, "mean_absolute_difference_as_percent_of_the_mean_size": 47.2, "mean_absolute_difference_in_changes_between_members_as_percent_of_their_mean_size": 2.1}, "DD-PBE0 against r²SCAN": {"on_each_member's_sign": {"agree": 3, "disagree": 0}, "on_each_pair's_order": {"agree": 2, "disagree": 0, "too_close_to_tell": 1}, "mean_difference": 0.333, "mean_absolute_difference_as_percent_of_the_mean_size": 42.9, "mean_absolute_difference_in_changes_between_members_as_percent_of_their_mean_size": 2.1}, "HISS against r²SCAN": {"on_each_member's_sign": {"agree": 3, "disagree": 0}, "on_each_pair's_order": {"agree": 2, "disagree": 0, "too_close_to_tell": 1}, "mean_difference": 0.223, "mean_absolute_difference_as_percent_of_the_mean_size": 28.8, "mean_absolute_difference_in_changes_between_members_as_percent_of_their_mean_size": 8.3}, "HSE06, relaxed against r²SCAN": {"on_each_member's_sign": {"agree": 3, "disagree": 0}, "on_each_pair's_order": {"agree": 2, "disagree": 0, "too_close_to_tell": 1}, "mean_difference": 0.367, "mean_absolute_difference_as_percent_of_the_mean_size": 47.2, "mean_absolute_difference_in_changes_between_members_as_percent_of_their_mean_size": 2.1}}}]}